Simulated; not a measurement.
{"subject": "Diffusion of C along the coincidence interface of Cu(111) with N-terminated TiN(111)", "series": ["Solutes and the host's own atoms diffusing along the coincidence interface of Cu(111) with N-terminated TiN(111), in which the moving element changes", "Diffusion of C along interfaces of Cu (fcc), in which the liner or cap changes"], "method": "Plane-wave PAW r²SCAN, at a cutoff of 510 eV, with no spin–orbit coupling, zero-point energy, tunnelling or entropy. The periodic cell has 147 sites and one defect, 8.8 Å from its images. Its size is fixed, as are the atoms at its second interface, 14.0 Å away through the Cu and 8.9 Å on the other side. The perfect crystal's cell has 108 sites, and meshes that are about as dense. A learned potential proposed the defect's forms and the hops between them, some of several atoms at once, from 4.5 Å into the Cu, where heights are negative, to 1.0 Å beyond the interface. The guest wasn't tried on the sites of the TiN or inside that, where it may lie lower. An optimiser of ours then relaxed on r²SCAN's forces the forms that might be lowest, and the forms and saddles of the lowest routes, aiming at 0.03 eV/Å, on 6 k-points and with a Gaussian smearing of 0.25 eV. Those runs had no spin. Hops in which atoms pass from site to site in a ring round the cell were left out. Each relaxed hop was traced from end to end, in steps that move no atom by more than about 1 Å, so a short one may have no points but its ends and its top. No frequencies were calculated. Each energy is a single point on 36 k-points, with a search for lower electronic states, extrapolated from a smearing of 0.15 eV. There the program solves a few k-points and interpolates to the rest, and the search's trials take a coarser mesh. The other methods are such single points on r²SCAN's deciding structures, on 36 k-points, scaled to their own volume of Cu: PBEsol (480 eV, lengths × 0.9964) and RPBE (480 eV, lengths × 1.0269). Lengths, charges and moments are r²SCAN's. A route is a chain of hops that carries C on without end, at least partly along the named direction, and its migration barrier is its highest point over that defect's lowest form. Each activation energy counts from the lowest state in its own cell, so where the interface binds the mover it can have a higher one than the crystal and still carry more. An activation energy adds the cost of forming that defect from the lowest state of C in the same cell, with the host's atoms taken from or given to the perfect crystal. C was made to travel only as an interstitial.", "known_errors": "In random cases without a gap, a second search, twice as hard and on another potential, changed the easiest direction's value by 0.03 eV on average (2% of the mean value), and by over 0.1 eV in 4 of 32, and the other direction's by 0.02 eV on average (1% of the mean value), and by over 0.1 eV in 3 of 32. In tests, mostly of metals' grain boundaries, a new search in a cell of about twice the area changed the easiest direction's value by 0.15 eV on average (8% of the mean value), and by over 0.1 eV in 7 of 12, and the other direction's by 0.13 eV on average (6% of the mean value), and by over 0.1 eV in 3 of 11. One ordered boundary or interface at 0 K isn't a real one, which is more disordered and has many routes.", "lab_check": "This sort missed its lab check, of activation energies along wires' interfaces. Differences between liners or caps were off by 0.39 eV, or 128% of their measured size. Real liners and caps are often amorphous, and ours are crystals.", "clean_interface": {"method": "r²SCAN", "surface_cells_of_wire_and_partner": [4, 3], "angle_between_their_shortest_lattice_vectors_deg": 30.0, "wire_strain_percent": 0, "partner_principal_strains_percent": [-2.4, -2.4], "wire_thickness_A": 14.0, "partner_thickness_A": 8.9, "wire_atoms_in_a_full_layer": 12, "wire_atoms_added_at_the_interface": 0, "wires_outer_layers": [{"atoms": 12, "spacing_from_the_partners_first_layer_A": 1.69}], "pairs_across_the_interface": {"Cu-N": {"shortest_A": 1.9, "within_2.44_A": {"pairs_per_nm2": 31.6, "mean_A": 2.13}}, "Cu-Ti": {"shortest_A": 2.81, "within_3.5_A": {"pairs_per_nm2": 27.1, "mean_A": 3.06}}}, "work_of_separation_J_m2": 2.07, "work_of_parting_one_layer_within_the_wire_J_m2": 3.47, "found_by": "learned potentials' searches over translations and the number of the wire's atoms, with the lowest forms relaxed in r²SCAN. The orientation and termination were chosen, and the interface was kept sharp."}, "in_the_perfect_crystal": [{"defect": "C on a site", "searched": {"PET-MAD": {"starts": 5, "forms": 1}, "r²SCAN": {"forms": 1}}, "forms": [{"form": "A", "C": {"neighbours_A": {"Cu": [1.89, 1.89, 1.89, 1.89, 2.04]}, "next_atom_beyond_those_A": 2.96, "Voronoi_volume_A3": 9.7, "from_the_nearest_Cu_site_A": 1.55, "Bader_charge_e": -0.89}, "over_the_lowest_form_eV": {"r²SCAN": 0.0}}], "lowest_form_over_the_lowest_state_of_C_here_eV": {"r²SCAN": 1.0, "PBEsol": 1.09, "RPBE": 0.93}}, {"defect": "C as an interstitial", "searched": {"PET-MAD": {"starts": 19, "forms": 1, "paths": 3}, "r²SCAN": {"forms": 1, "paths": 1}}, "forms": [{"form": "A", "C": {"neighbours_A": {"Cu": [1.9, 1.91, 1.91, 1.91, 1.91, 1.91]}, "next_atom_beyond_those_A": 3.13, "Voronoi_volume_A3": 6.9, "Bader_charge_e": -1.01}, "over_the_lowest_form_eV": {"r²SCAN": 0.0}}], "lowest_form_over_the_lowest_state_of_C_here_eV": {"r²SCAN": 0.0, "PBEsol": 0.0, "RPBE": 0.0}, "main_hops": [{"hop": 1, "between_forms": ["A", "A"], "atoms_that_move_A": [["C", 2.53]], "C_at_the_top": {"neighbours_A": {"Cu": [1.78, 1.78, 2.07, 2.07, 2.08, 2.08]}, "next_atom_beyond_those_A": 2.88, "Voronoi_volume_A3": 7.6, "Bader_charge_e": -0.94}, "top_over_its_two_ends_eV": {"r²SCAN": [1.16, 1.16]}, "top_over_the_lowest_form_eV": {"r²SCAN": 1.16}}], "lowest_route_in_any_direction": {"hops_in_a_repeat": 1, "repeat_A": 2.53, "highest_hop": 1, "migration_barrier_eV": {"r²SCAN": 1.16, "PBEsol": 1.2, "RPBE": 1.06}}}], "at_the_interface": [{"defect": "C on a site", "searched": {"PET-MAD": {"starts": 20, "forms": 4}, "r²SCAN": {"forms": 1}}, "forms": [{"form": "A", "C": {"height_A": -0.44, "neighbours_A": {"N": [1.27]}, "next_atom_beyond_those_A": 2.04, "Voronoi_volume_A3": 9.4, "from_the_nearest_Cu_site_A": 0.63, "Bader_charge_e": 0.34}, "over_the_lowest_form_eV": {"r²SCAN": 0.0}}], "lowest_form_over_the_lowest_state_of_C_here_eV": {"r²SCAN": 0.0, "PBEsol": 0.0, "RPBE": 0.0}}, {"defect": "C as an interstitial", "searched": {"PET-MAD": {"starts": 81, "forms": 12, "paths": 226}, "r²SCAN": {"forms": 8, "paths": 6, "further_tops_looked_at": 23}}, "forms": [{"form": "A", "C": {"height_A": -1.86, "neighbours_A": {"Cu": [1.91, 1.91, 1.91, 1.92, 1.92, 1.93]}, "next_atom_beyond_those_A": 2.8, "Voronoi_volume_A3": 7.0, "Bader_charge_e": -1.01}, "over_the_lowest_form_eV": {"r²SCAN": 0.0}}, {"form": "B", "C": {"height_A": -3.94, "neighbours_A": {"Cu": [1.9, 1.9, 1.9, 1.9, 1.91, 1.91]}, "next_atom_beyond_those_A": 3.09, "Voronoi_volume_A3": 6.9, "Bader_charge_e": -1.01}, "over_the_lowest_form_eV": {"r²SCAN": 0.06}}, {"form": "C", "C": {"height_A": -1.93, "neighbours_A": {"Cu": [1.87, 1.91, 1.91, 1.91, 1.91, 1.91]}, "next_atom_beyond_those_A": 2.96, "Voronoi_volume_A3": 6.9, "Bader_charge_e": -1.01}, "over_the_lowest_form_eV": {"r²SCAN": 0.27}}], "lowest_form_over_the_lowest_state_of_C_here_eV": {"r²SCAN": 0.03, "PBEsol": 0.11, "RPBE": 0.18}, "main_hops": [{"hop": 1, "between_forms": ["A", "C"], "atoms_that_move_A": [["C", 2.56]], "C_at_the_top": {"height_A": -1.86, "neighbours_A": {"Cu": [1.83, 1.86, 1.94, 2.0, 2.1, 2.26]}, "next_atom_beyond_those_A": 2.58, "Voronoi_volume_A3": 7.7, "Bader_charge_e": -0.94}, "top_over_its_two_ends_eV": {"r²SCAN": [0.95, 0.68]}, "top_over_the_lowest_form_eV": {"r²SCAN": 0.95}}, {"hop": 2, "between_forms": ["A", "C"], "atoms_that_move_A": [["C", 2.5]], "C_at_the_top": {"height_A": -1.94, "neighbours_A": {"Cu": [1.8, 1.81, 1.97, 2.03, 2.03, 2.11]}, "next_atom_beyond_those_A": 2.8, "Voronoi_volume_A3": 7.5, "Bader_charge_e": -0.95}, "top_over_its_two_ends_eV": {"r²SCAN": [1.03, 0.76]}, "top_over_the_lowest_form_eV": {"r²SCAN": 1.03}}], "lowest_route_along_[-101]": {"hops_in_a_repeat": 2, "repeat_A": {"[-101]": 2.53, "[1-21]": 4.38}, "highest_hop": 2, "migration_barrier_eV": {"r²SCAN": 1.03}}, "lowest_route_along_[1-21]": {"hops_in_a_repeat": 2, "repeat_A": {"[-101]": 2.53, "[1-21]": 4.38}, "highest_hop": 2, "migration_barrier_eV": {"r²SCAN": 1.03}}}], "result": {"in the perfect crystal": {"carried_in_r²SCAN_by": "C as an interstitial", "activation_energy_eV": {"r²SCAN": 1.16, "PBEsol": 1.2, "RPBE": 1.06}}, "along [-101]": {"carried_in_r²SCAN_by": "C as an interstitial"}, "along [1-21]": {"carried_in_r²SCAN_by": "C as an interstitial"}, "segregation_energy_eV_negative_if_bound": {"r²SCAN": -0.05, "PBEsol": -0.15, "RPBE": -0.26}, "easiest_top_over_the_lowest_state_in_the_perfect_crystal_eV": {"r²SCAN": 1.01}, "easiest_direction_less_the_perfect_crystal_eV": {"r²SCAN": -0.1}, "with_the_segregation_energy_counted": {"about": "That difference plus the segregation energy is the change in the activation energy of the flux of C, while it's dilute and in equilibrium with the perfect crystal. A strongly bound one soon fills its sites, and then gains less.", "easiest_direction_less_the_perfect_crystal_eV": {"r²SCAN": -0.15}}, "log10_rates": {"about": "The common logarithm of (kT/h) exp(−E/kT), per second, with that activation energy as E. The prefactor is assumed, and entropies and correlation are left out, so it may be off by a few powers of ten.", "at_100_C": {"easiest direction": {"r²SCAN": -1.4, "PBEsol": -2.9, "RPBE": -0.9, "spread": 2.0}, "perfect crystal": {"r²SCAN": -2.8, "PBEsol": -3.3, "RPBE": -1.4, "spread": 1.9}}, "at_400_C": {"easiest direction": {"r²SCAN": 5.2, "PBEsol": 4.4, "RPBE": 5.5, "spread": 1.1}, "perfect crystal": {"r²SCAN": 4.5, "PBEsol": 4.2, "RPBE": 5.2, "spread": 1.0}}}}, "structures": {"of": "C as an interstitial, at the interface, relaxed in r²SCAN", "cell_A": [[7.5849, 4.3791, 0.0], [-7.5849, 4.3791, 0.0], [0.0, 0.0, 22.9093]], "interface_at_z_A": 11.45, "symbols": "Cu Cu Cu Cu Ti Ti Ti N N N Cu Cu Cu Cu Ti Ti Ti N N N Cu Cu Cu Cu Ti Ti Ti N N N Cu Cu Cu Cu Cu Cu Cu Cu Cu Cu Cu Cu Cu Cu Cu Cu Cu Cu Cu Cu Cu Cu Cu Cu N N N Ti Ti Ti N N N Ti Ti Ti N N N Cu Cu Cu Cu Cu Cu Cu Cu Cu Cu Cu Cu Cu Cu Cu Cu Cu Cu Cu Cu Cu Cu Cu Cu N N N Ti Ti Ti N N N Ti Ti Ti N N N Cu Cu Cu Cu Cu Cu Cu Cu Cu Cu Cu Cu Cu Cu Cu Cu Cu Cu Cu Cu Cu Cu Cu Cu N N N Ti Ti Ti N N N Ti Ti Ti N N N C", "lowest_form_A": [[-0.0, 2.92, 21.28], [1.27, 0.71, 21.13], [3.8, 0.76, 21.13], [2.5, 2.93, 21.13], [1.69, 2.92, 18.44], [1.68, 0.01, 18.44], [4.21, 1.46, 18.44], [-0.0, 2.92, 19.38], [5.05, 0.01, 19.52], [2.52, 1.47, 19.52], [-2.53, 7.3, 21.28], [-1.26, 5.09, 21.13], [1.27, 5.14, 21.13], [-0.03, 7.31, 21.13], [-0.84, 7.3, 18.44], [-0.85, 4.39, 18.44], [1.68, 5.84, 18.44], [-2.53, 7.3, 19.38], [2.52, 4.38, 19.52], [-0.0, 5.84, 19.52], [2.52, 7.3, 21.28], [3.8, 5.09, 21.13], [6.33, 5.14, 21.13], [5.03, 7.31, 21.13], [4.22, 7.3, 18.44], [4.21, 4.39, 18.44], [6.73, 5.84, 18.44], [2.52, 7.3, 19.38], [7.58, 4.38, 19.52], [5.05, 5.84, 19.52], [1.26, 2.18, 0.3], [2.53, 0.02, 0.3], [5.05, 0.0, 0.26], [3.77, 2.19, 0.31], [2.52, 1.47, 2.36], [1.26, 3.65, 2.35], [-1.27, 3.65, 2.35], [-0.01, 1.46, 2.35], [1.26, 0.74, 4.4], [-0.0, 2.92, 4.4], [2.53, 2.93, 4.4], [3.8, 0.74, 4.4], [2.54, 0.02, 6.45], [1.28, 2.21, 6.45], [3.79, 2.2, 6.47], [5.05, 0.0, 6.44], [1.28, 3.67, 8.52], [2.54, 1.48, 8.57], [-0.02, 1.54, 8.46], [-1.28, 3.68, 8.52], [2.57, 2.94, 10.63], [3.8, 0.73, 10.63], [1.31, 0.8, 10.75], [-0.01, 2.93, 10.49], [0.0, 2.92, 12.4], [5.05, 0.01, 12.25], [2.51, 1.46, 12.25], [3.37, 0.01, 13.33], [0.83, 1.47, 13.39], [3.36, 2.93, 13.33], [1.69, 0.01, 14.68], [4.21, 1.46, 14.65], [1.69, 2.93, 14.67], [2.53, 1.47, 15.89], [-0.01, 2.93, 15.89], [5.05, 0.01, 15.88], [0.84, 1.47, 17.12], [3.36, 2.92, 17.12], [3.37, 0.01, 17.12], [-1.26, 6.56, 0.3], [0.0, 4.4, 0.31], [2.52, 4.38, 0.26], [1.24, 6.57, 0.3], [-0.0, 5.85, 2.36], [-1.26, 8.04, 2.35], [-3.8, 8.04, 2.35], [-2.53, 5.84, 2.35], [-1.26, 5.11, 4.4], [-2.53, 7.31, 4.4], [-0.0, 7.3, 4.4], [1.26, 5.11, 4.4], [-0.0, 4.38, 6.47], [-1.27, 6.55, 6.45], [1.26, 6.56, 6.45], [2.52, 4.39, 6.45], [-1.33, 7.99, 8.45], [-0.0, 5.82, 8.57], [-2.55, 5.82, 8.52], [-3.82, 8.04, 8.52], [0.03, 7.23, 10.75], [1.25, 5.06, 10.62], [-1.28, 5.11, 10.63], [-2.54, 7.3, 10.49], [-2.53, 7.31, 12.4], [2.52, 4.38, 12.24], [0.0, 5.86, 12.25], [0.84, 4.39, 13.33], [-1.69, 5.84, 13.33], [0.84, 7.31, 13.39], [-0.85, 4.39, 14.65], [1.68, 5.84, 14.67], [-0.85, 7.3, 14.68], [-0.01, 5.84, 15.89], [-2.54, 7.3, 15.89], [2.52, 4.39, 15.89], [-1.69, 5.84, 17.12], [0.84, 7.3, 17.12], [0.84, 4.39, 17.12], [3.79, 6.56, 0.31], [5.06, 4.4, 0.3], [7.58, 4.38, 0.26], [6.3, 6.57, 0.3], [5.05, 5.84, 2.36], [3.79, 8.04, 2.35], [1.26, 8.04, 2.35], [2.52, 5.84, 2.35], [3.78, 5.12, 4.4], [2.52, 7.31, 4.4], [5.05, 7.31, 4.4], [6.32, 5.12, 4.4], [5.03, 4.4, 6.45], [3.78, 6.58, 6.47], [6.3, 6.59, 6.45], [7.58, 4.39, 6.43], [3.82, 8.03, 8.52], [5.03, 5.86, 8.57], [2.53, 5.82, 8.52], [1.32, 8.01, 8.46], [5.05, 7.32, 10.63], [6.23, 5.13, 10.75], [3.75, 5.15, 10.63], [2.53, 7.31, 10.49], [2.52, 7.3, 12.4], [7.58, 4.39, 12.39], [5.06, 5.83, 12.25], [5.9, 4.38, 13.39], [3.37, 5.84, 13.33], [5.89, 7.31, 13.33], [4.2, 4.39, 14.67], [6.73, 5.85, 14.68], [4.21, 7.3, 14.65], [5.05, 5.85, 15.89], [2.53, 7.3, 15.89], [7.58, 4.38, 15.91], [3.37, 5.84, 17.12], [5.89, 7.3, 17.12], [5.89, 4.39, 17.12], [-0.01, 0.0, 9.59]], "top_of_the_easiest_route_A": [[-0.0, 2.92, 21.28], [1.27, 0.71, 21.13], [3.8, 0.76, 21.13], [2.5, 2.93, 21.13], [1.69, 2.92, 18.44], [1.68, 0.01, 18.44], [4.21, 1.46, 18.44], [-0.0, 2.92, 19.38], [5.05, 0.01, 19.52], [2.52, 1.47, 19.52], [-2.53, 7.3, 21.28], [-1.26, 5.09, 21.13], [1.27, 5.14, 21.13], [-0.03, 7.31, 21.13], [-0.84, 7.3, 18.44], [-0.85, 4.39, 18.44], [1.68, 5.84, 18.44], [-2.53, 7.3, 19.38], [2.52, 4.38, 19.52], [-0.0, 5.84, 19.52], [2.52, 7.3, 21.28], [3.8, 5.09, 21.13], [6.33, 5.14, 21.13], [5.03, 7.31, 21.13], [4.22, 7.3, 18.44], [4.21, 4.39, 18.44], [6.73, 5.84, 18.44], [2.52, 7.3, 19.38], [7.58, 4.38, 19.52], [5.05, 5.84, 19.52], [1.26, 2.16, 0.29], [2.53, 0.0, 0.3], [5.05, -0.01, 0.26], [3.77, 2.18, 0.3], [2.52, 1.44, 2.35], [1.25, 3.61, 2.33], [-1.28, 3.63, 2.35], [-0.02, 1.43, 2.33], [1.24, 0.7, 4.37], [-0.02, 2.87, 4.4], [2.51, 2.87, 4.4], [3.79, 0.71, 4.38], [2.53, -0.02, 6.37], [1.24, 2.14, 6.47], [3.77, 2.15, 6.48], [5.04, -0.01, 6.44], [1.23, 3.65, 8.5], [2.46, 1.41, 8.62], [-0.06, 1.44, 8.57], [-1.31, 3.66, 8.49], [2.55, 3.22, 10.57], [3.75, 0.94, 10.71], [1.2, 1.2, 11.0], [-0.09, 3.15, 10.49], [0.03, 2.9, 12.38], [5.06, 0.02, 12.26], [2.54, 1.49, 12.37], [3.38, 0.02, 13.35], [0.84, 1.48, 13.5], [3.38, 2.95, 13.35], [1.69, 0.0, 14.69], [4.21, 1.47, 14.68], [1.69, 2.95, 14.69], [2.54, 1.47, 15.92], [-0.01, 2.94, 15.91], [5.06, 0.01, 15.89], [0.84, 1.47, 17.12], [3.37, 2.93, 17.12], [3.37, 0.01, 17.12], [-1.27, 6.55, 0.3], [-0.0, 4.38, 0.3], [2.52, 4.37, 0.26], [1.24, 6.56, 0.29], [-0.02, 5.82, 2.34], [-1.28, 8.01, 2.34], [-3.81, 8.01, 2.35], [-2.54, 5.82, 2.34], [-1.27, 5.08, 4.4], [-2.54, 7.27, 4.41], [-0.03, 7.27, 4.36], [1.25, 5.03, 4.33], [-0.03, 4.32, 6.44], [-1.28, 6.53, 6.47], [1.24, 6.41, 6.3], [2.51, 4.31, 6.44], [-1.32, 8.03, 8.47], [-0.07, 5.78, 8.54], [-2.59, 5.83, 8.57], [-3.82, 8.01, 8.49], [0.0, 7.56, 10.51], [1.19, 5.3, 10.65], [-1.3, 5.33, 10.65], [-2.54, 7.47, 10.5], [-2.52, 7.31, 12.4], [2.54, 4.4, 12.27], [-0.01, 5.86, 12.27], [0.85, 4.4, 13.33], [-1.68, 5.85, 13.36], [0.84, 7.32, 13.32], [-0.84, 4.39, 14.66], [1.68, 5.85, 14.66], [-0.84, 7.31, 14.67], [0.0, 5.85, 15.89], [-2.53, 7.31, 15.9], [2.52, 4.39, 15.9], [-1.69, 5.85, 17.12], [0.84, 7.3, 17.12], [0.84, 4.39, 17.12], [3.79, 6.55, 0.3], [5.05, 4.38, 0.3], [7.57, 4.37, 0.25], [6.29, 6.56, 0.3], [5.03, 5.82, 2.36], [3.79, 8.01, 2.33], [1.24, 8.01, 2.32], [2.51, 5.81, 2.32], [3.76, 5.08, 4.4], [2.51, 7.27, 4.35], [5.03, 7.27, 4.41], [6.28, 5.09, 4.39], [5.02, 4.37, 6.45], [3.74, 6.53, 6.46], [6.28, 6.54, 6.48], [7.53, 4.36, 6.37], [3.79, 8.03, 8.46], [5.01, 5.85, 8.57], [2.52, 5.75, 8.54], [1.25, 7.76, 8.15], [5.0, 7.53, 10.59], [6.21, 5.29, 10.67], [3.74, 5.36, 10.65], [2.44, 7.54, 10.42], [2.53, 7.32, 12.36], [7.58, 4.41, 12.33], [5.04, 5.85, 12.28], [5.91, 4.4, 13.34], [3.37, 5.86, 13.35], [5.9, 7.32, 13.31], [4.21, 4.4, 14.68], [6.73, 5.85, 14.68], [4.22, 7.31, 14.66], [5.06, 5.85, 15.89], [2.52, 7.31, 15.89], [7.58, 4.38, 15.91], [3.37, 5.85, 17.12], [5.89, 7.31, 17.13], [5.9, 4.39, 17.12], [1.12, 0.17, 9.52]]}, "run_times": ["search for forms and paths on the learned potential PET-MAD, 19 runs (108 to 148 atoms): 2 to 2,445 s each on 8 vCPUs (AMD EPYC, Intel Xeon).", "search for forms and paths on the learned potential PET-MAD (148 atoms): 1,830 s on 16 vCPUs (AMD EPYC).", "r²SCAN relaxations of forms, paths and saddles in the DFT code, 41 runs (108 to 148 atoms): 224 to 6,215 s each on 8 vCPUs (AMD EPYC, AMD EPYC 9755, Intel Xeon).", "r²SCAN single point, with a search for lower electronic states, in the DFT code, 8 runs (108 to 148 atoms): 42 to 56 s each on one H100.", "PBEsol stresses of the perfect crystal, for its lattice, in the DFT code (1 atoms): 4 s on 16 vCPUs (AMD EPYC).", "PBEsol single point, with a search for lower electronic states, in the DFT code, 6 runs (108 to 148 atoms): 26 to 30 s each on one H100.", "RPBE stresses of the perfect crystal, for its lattice, in the DFT code (1 atoms): 5 s on 16 vCPUs (AMD EPYC).", "RPBE single point, with a search for lower electronic states, in the DFT code, 6 runs (108 to 148 atoms): 26 to 43 s each on one H100.", "r²SCAN single point, with a search for lower electronic states, in the DFT code, 3 runs (108 to 109 atoms): 640 to 824 s each on 16 vCPUs (Intel Xeon, Intel Xeon 6975P-C).", "PBEsol single point, with a search for lower electronic states, in the DFT code, 3 runs (108 to 109 atoms): 385 to 488 s each on 16 vCPUs (Intel Xeon).", "RPBE single point, with a search for lower electronic states, in the DFT code, 3 runs (108 to 109 atoms): 516 to 832 s each on 16 vCPUs (AMD EPYC 9755, Intel Xeon)."]}